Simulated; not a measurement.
{"material": "R-3c CaCO₃(10-14) on Pna2₁ ZnSiN₂(010)", "family": "junctions of semiconductors and insulators", "design": {"substrate": "ZnSiN2", "film": "CaCO3", "fit": 1}, "method": "One abrupt interface between two stoichiometric slabs in vacuum, at 0 K, with the film strained to the substrate. Indices are on the axes of each space group's standard setting. Each crystal was relaxed beforehand in r²SCAN+rVV10 in VASP. The learned potential PET-MAD ranked its faces and endings, and with D3 chose the arrangement, and but for magnetic metals and some other magnets set the film's thinning and inner displacements and each slab's far face, which DFT holds as they are. r²SCAN+rVV10 in our DFT code (PAW, 480 eV, dipole correction) relaxed up to 6 Å on each side of the interface, and the same atoms of each slab alone, for up to three pairs of endings. The values are those of the pair with the highest work of separation less the cost of its two cuts, which is the potential's less what the bare slabs gain in DFT. Band edges are those of the unstrained bulk crystals in HSE06, plus any spin–orbit shift from r²SCAN in VASP, lined up by the atoms' potentials in each slab's middle, and followed to the interface along any field there.", "check_against_measurements": {"summary": "The valence offsets were compared with published measurements on 103 pairs, whatever face was measured, and the conduction offsets on 40, many of them derived from measured gaps. They were 0.91 and 0.93 eV off (root mean square). Half of the valence offsets were within 0.38 eV, but 19 missed by over 1 eV, and the worst by 3.9 eV. Sorted afterwards, those with a face that is said to be made neutral by a partly filled plane, or with a warning of a field, did no better than predicting no change, and those with a gap of over 6 eV were about 1.2 eV off. The work and the dipole are unchecked. About a fifth of the library was added after this comparison: most of its magnets, ordered alloys and semimetals, every crystal of over 24 atoms, and those with Pr, Nd or a noble gas.", "properties": {"valence offset": {"bar": "missed, with a mean error in a change of 0.92 eV, against a bar of 0.35 and 1.76 for predicting no change", "least_change_taken_as_resolved": "0.95 eV"}, "conduction offset": {"bar": "missed, with a mean error in a change of 0.70 eV, against a bar of 0.35 and 1.42 for predicting no change", "least_change_taken_as_resolved": "0.95 eV"}}}, "known_limit": "Our DFT code often warns that a k-mesh, which is shifted off Γ, lacks the crystal's symmetry. For 107 bulk crystals with that warning, the HSE06 gaps were within 0.1 eV of VASP's. Its effect on the slabs is untested.", "warnings": ["Nothing tests how far the two crystals would react in time, or whether this interface could be grown. Other faces, endings or oxygen contents can give very different values."], "caution": "Some of these results are doubtful; see the notes after them.", "substrate": {"formula": "ZnSiN2", "space_group": "Pna2_1", "lattice_lengths_A": [5.229, 6.244, 5.019], "face": "(010)", "cells_in_the_ending": 1, "outer_planes_before_relaxing": "ZnSiN, N at 0.3 Å, ZnSiN at 1.7 Å, N at 1.9 Å", "on_the_relaxed_bare_face": "each element's outermost atom lies at a depth of 0.0 Å for N, 0.3 Å for Zn and 0.5 Å for Si", "hse06_gap_eV": 4.88, "r2scan_rvv10_gap_without_spin_orbit_coupling_eV": 3.86, "spin_orbit_coupling_included": true, "bare_ionisation_energy_eV": 7.25, "bare_electron_affinity_eV": 2.37}, "film": {"formula": "CaCO3", "space_group": "R-3c", "lattice_lengths_A": [5.006, 5.006, 16.782], "face": "(10-14)", "cells_in_the_ending": 1, "outer_planes_before_relaxing": "O₂, Ca₂C₂O₂ at 0.8 Å, O₂ at 1.6 Å", "on_the_relaxed_bare_face": "each element's outermost atom lies at a depth of 0.0 Å for O, 0.6 Å for C and 0.7 Å for Ca", "note": "The lattice lengths are the unstrained crystal's, and the bare levels the strained film's.", "hse06_gap_eV": 7.13, "r2scan_rvv10_gap_without_spin_orbit_coupling_eV": 5.76, "spin_orbit_coupling_included": false, "bare_ionisation_energy_eV": 7.65, "bare_electron_affinity_eV": 0.52}, "fit": "2 cells of CaCO₃(10-14) on 3 of ZnSiN₂(010), with [1-210] along [001], in 78.7 Å² and 264 atoms; the film is strained by +0.2% and −2.5% in the plane and +2.0% along its normal", "values": {"valence_offset_eV": -1.74, "conduction_offset_eV": 0.51, "work_of_separation_J_per_m2": 1.17, "shortest_distance_across_A": 1.74, "interface_dipole_eV": -1.34, "alignment": "straddling (type I), with the lower conduction edge in ZnSiN₂ and the higher valence edge in ZnSiN₂"}, "standard_errors": {}, "definitions": {"valence_offset_eV": "The film's valence edge less the substrate's.", "conduction_offset_eV": "The film's conduction edge less the substrate's.", "work_of_separation_J_per_m2": "The energy to part the interface into two relaxed slabs, with the film still strained.", "shortest_distance_across_A": "The shortest distance between an atom of the substrate and one of the film.", "interface_dipole_eV": "How far joining raises the film's levels against the substrate's, from where a common vacuum level puts them."}, "search": ["the learned potential PET-MAD, with D3's dispersion, relaxed 32 placings of 2 pairs of endings, and has a work of separation of 1.11 J/m² for this one", "ZnSiN₂ ends, before relaxing and in one cell of its face, in ZnSiN, N at 0.3 Å, ZnSiN at 1.7 Å, N at 1.9 Å", "CaCO₃ ends, before relaxing and in one cell of its face, in O₂, Ca₂C₂O₂ at 0.8 Å, O₂ at 1.6 Å"], "other_endings": ["in the same DFT with ZnSiN₂ ending in another arrangement of the same planes, which ranks 0.27 J/m² behind: valence offset −0.96 eV, conduction offset +1.30 eV, dipole −0.59 eV and work of separation 0.81 J/m², with a bare ionisation energy of 7.28 eV for ZnSiN₂ and O–Si nearest across (its joined cell's furthest atom, of O, moved 0.96 Å)"], "bonding": "shortest distance across 1.74 Å (O–Si, the film's atom first); contacts within 1.17 times their covalent radii and 0.7 Å of both atoms' shortest: O–Si 3.8 per nm² at 1.74–1.81 Å, Ca–N 3.8 per nm² at 2.35–2.62 Å, Ca–Zn 2.5 per nm² at 2.96–3.03 Å", "structure": {"cell_A": [[5.019, 0.0, 0.0], [0.0, 15.687, 0.0], [0.0, 0.0, 50.4]], "symbols": "N Zn Si N N Si Zn N N Zn Si N N Si Zn N N Zn Si N N Si Zn N N Zn Si N N Si Zn N N Zn Si N N Si Zn N N Zn Si N N Si Zn N N Zn Si N N Si Zn N N Zn Si N N Si Zn N N Zn Si N N Si Zn N N Zn Si N N Si Zn N N Zn Si N N Si Zn N N Zn Si N N Si Zn N N Zn Si N N Si Zn N N Zn Si N N Si Zn N N Zn Si N N Si Zn N N Zn Si N N Si Zn N N Zn Si N N Si Zn N N Zn Si N N Si Zn N O O Ca Ca C C O O O O O O Ca Ca C C O O O O O O Ca Ca C C O O O O O O Ca Ca C C O O O O O O Ca Ca C C O O O O O O Ca Ca C C O O O O O O Ca Ca C C O O O O O O Ca Ca C C O O O O O O Ca Ca C C O O O O O O Ca Ca C C O O O O O O Ca Ca C C O O O O O O Ca Ca C C O O O O", "substrate_atoms": 144, "positions_from_the_learned_potential_A": [[0.75, 2.89, 7.28], [4.91, 4.56, 7.6], [2.29, 3.15, 7.77], [3.0, 4.67, 7.67], [3.0, 2.05, 8.86], [2.5, 0.39, 9.03], [5.01, 2.13, 8.96], [0.76, 0.28, 9.2], [3.27, 4.96, 10.45], [2.51, 3.07, 10.64], [5.02, 4.85, 10.61], [0.47, 3.17, 10.76], [0.48, 0.56, 12.0], [5.02, 2.23, 12.16], [2.51, 0.44, 12.18], [3.28, 2.32, 12.32], [0.77, 2.91, 13.56], [0.0, 4.79, 13.72], [2.51, 2.99, 13.72], [2.99, 4.67, 13.89], [2.99, 2.05, 15.12], [2.51, 0.38, 15.28], [0.0, 2.18, 15.29], [0.77, 0.29, 15.45], [3.28, 4.94, 16.68], [2.51, 3.05, 16.84], [5.02, 4.85, 16.84], [0.48, 3.18, 17.01], [0.48, 0.56, 18.24], [5.02, 2.23, 18.4], [2.51, 0.44, 18.41], [3.28, 2.32, 18.57], [0.77, 2.9, 19.8], [5.01, 4.78, 19.94], [2.51, 2.99, 19.97], [2.98, 4.66, 20.07], [2.98, 2.06, 21.36], [2.51, 0.39, 21.52], [0.01, 2.17, 21.54], [0.78, 0.27, 21.7], [3.29, 4.91, 22.8], [2.51, 3.09, 23.12], [5.02, 4.86, 23.02], [0.5, 3.23, 23.22], [0.51, 0.72, 24.46], [4.93, 2.32, 24.58], [2.42, 0.78, 24.39], [3.27, 2.41, 24.83], [0.75, 8.12, 7.28], [4.91, 9.79, 7.6], [2.29, 8.38, 7.77], [3.0, 9.9, 7.67], [3.0, 7.28, 8.86], [2.5, 5.61, 9.03], [5.01, 7.36, 8.96], [0.76, 5.51, 9.2], [3.27, 10.19, 10.45], [2.51, 8.3, 10.64], [5.02, 10.07, 10.61], [0.47, 8.4, 10.76], [0.48, 5.79, 12.0], [5.02, 7.46, 12.16], [2.51, 5.67, 12.18], [3.28, 7.55, 12.32], [0.77, 8.13, 13.56], [0.0, 10.02, 13.72], [2.51, 8.22, 13.72], [2.99, 9.89, 13.89], [2.99, 7.28, 15.12], [2.51, 5.61, 15.28], [0.0, 7.41, 15.29], [0.77, 5.52, 15.45], [3.28, 10.17, 16.68], [2.51, 8.28, 16.84], [5.02, 10.08, 16.84], [0.48, 8.41, 17.01], [0.48, 5.79, 18.24], [5.02, 7.46, 18.4], [2.51, 5.67, 18.41], [3.28, 7.55, 18.57], [0.76, 8.14, 19.8], [0.0, 10.02, 19.96], [2.5, 8.23, 19.97], [3.0, 9.9, 20.1], [2.98, 7.3, 21.36], [2.5, 5.62, 21.44], [5.01, 7.42, 21.53], [0.77, 5.54, 21.61], [3.27, 10.13, 22.89], [2.47, 8.3, 23.2], [5.01, 10.06, 23.11], [0.44, 8.4, 23.3], [0.5, 5.77, 24.39], [4.87, 7.34, 24.56], [2.4, 5.78, 24.26], [3.23, 7.39, 24.81], [0.75, 13.34, 7.28], [4.91, 15.02, 7.6], [2.29, 13.61, 7.77], [3.0, 15.13, 7.67], [3.0, 12.5, 8.86], [2.5, 10.84, 9.03], [5.01, 12.59, 8.96], [0.76, 10.74, 9.2], [3.27, 15.42, 10.45], [2.51, 13.53, 10.64], [5.02, 15.3, 10.61], [0.47, 13.63, 10.76], [0.48, 11.02, 12.0], [5.02, 12.69, 12.16], [2.51, 10.9, 12.18], [3.28, 12.78, 12.32], [0.77, 13.36, 13.56], [0.0, 15.25, 13.72], [2.51, 13.45, 13.72], [2.99, 15.12, 13.89], [2.99, 12.51, 15.12], [2.51, 10.84, 15.28], [0.0, 12.64, 15.29], [0.77, 10.75, 15.45], [3.28, 15.4, 16.68], [2.51, 13.51, 16.84], [5.02, 15.31, 16.84], [0.48, 13.64, 17.01], [0.48, 11.02, 18.24], [5.02, 12.69, 18.4], [2.51, 10.89, 18.41], [3.28, 12.78, 18.57], [0.76, 13.36, 19.82], [0.0, 15.25, 19.98], [2.5, 13.44, 19.99], [2.98, 15.12, 20.12], [2.99, 12.52, 21.39], [2.5, 10.84, 21.49], [0.01, 12.66, 21.58], [0.76, 10.74, 21.68], [3.29, 15.42, 22.94], [2.52, 13.59, 23.2], [0.01, 15.36, 23.18], [0.49, 13.67, 23.36], [0.48, 11.01, 24.47], [4.9, 12.61, 24.61], [2.38, 11.2, 24.28], [3.26, 12.77, 24.91], [2.01, 0.47, 43.11], [4.03, 12.22, 43.12], [0.51, 13.85, 42.41], [0.5, 2.08, 42.41], [3.1, 11.64, 42.48], [2.94, 15.56, 42.48], [1.85, 11.89, 42.66], [4.19, 0.12, 42.67], [3.43, 10.7, 41.63], [2.61, 14.62, 41.63], [4.94, 13.31, 40.21], [1.09, 1.55, 40.21], [3.01, 10.5, 39.38], [3.02, 14.42, 39.39], [0.51, 0.75, 39.39], [0.5, 12.52, 39.38], [4.25, 0.7, 39.34], [1.78, 12.46, 39.34], [1.21, 0.03, 38.59], [4.82, 11.8, 38.59], [2.33, 10.28, 37.17], [3.69, 14.22, 37.16], [0.5, 15.47, 36.31], [0.5, 11.54, 36.31], [3.04, 13.5, 36.31], [2.98, 1.74, 36.31], [1.75, 13.5, 36.31], [4.27, 1.74, 36.31], [3.7, 12.79, 35.46], [2.33, 1.03, 35.45], [4.84, 15.09, 34.09], [1.18, 11.18, 34.09], [3.01, 12.43, 33.24], [3.01, 0.66, 33.23], [0.53, 10.46, 33.24], [0.47, 14.39, 33.24], [4.26, 10.46, 33.23], [1.76, 14.39, 33.24], [1.19, 1.91, 32.38], [4.84, 13.68, 32.38], [2.35, 12.18, 31.0], [3.56, 0.44, 30.95], [0.41, 1.62, 30.18], [0.41, 13.37, 30.22], [2.9, 15.33, 30.18], [3.05, 11.36, 30.32], [1.61, 15.34, 30.2], [4.32, 11.34, 30.4], [3.52, 14.53, 29.41], [2.48, 10.51, 29.54], [4.69, 1.57, 27.96], [1.34, 12.73, 28.14], [2.74, 14.33, 27.03], [2.72, 2.72, 27.12], [0.37, 12.72, 27.3], [0.32, 0.6, 27.41], [4.22, 12.44, 27.64], [1.62, 0.68, 27.36], [0.73, 13.01, 26.08], [4.76, 15.25, 26.98], [2.01, 8.31, 43.11], [4.03, 4.38, 43.12], [0.51, 6.0, 42.41], [0.5, 9.93, 42.41], [3.1, 3.79, 42.48], [2.94, 7.72, 42.48], [1.85, 4.04, 42.66], [4.19, 7.96, 42.67], [3.43, 2.86, 41.63], [2.61, 6.78, 41.63], [4.94, 5.47, 40.21], [1.09, 9.39, 40.21], [3.01, 2.65, 39.38], [3.02, 6.58, 39.39], [0.51, 8.6, 39.39], [0.5, 4.67, 39.38], [4.25, 8.54, 39.34], [1.78, 4.62, 39.34], [1.21, 7.87, 38.59], [4.82, 3.95, 38.59], [2.33, 2.44, 37.17], [3.69, 6.37, 37.16], [0.5, 7.62, 36.31], [0.5, 3.7, 36.31], [3.04, 5.66, 36.31], [2.98, 9.58, 36.31], [1.75, 5.66, 36.31], [4.27, 9.58, 36.31], [3.7, 4.95, 35.46], [2.33, 8.88, 35.45], [4.84, 7.25, 34.09], [1.18, 3.33, 34.09], [3.01, 4.58, 33.24], [3.01, 8.5, 33.23], [0.53, 2.62, 33.24], [0.47, 6.54, 33.24], [4.26, 2.62, 33.23], [1.76, 6.54, 33.24], [1.19, 9.76, 32.38], [4.84, 5.84, 32.38], [2.42, 4.59, 31.0], [3.58, 8.16, 30.92], [0.52, 9.38, 30.16], [0.49, 5.46, 30.1], [3.1, 7.47, 29.96], [2.92, 3.73, 30.18], [1.82, 7.4, 29.75], [4.19, 3.59, 30.09], [3.89, 6.86, 29.14], [2.13, 3.06, 29.43], [3.84, 8.93, 27.07], [1.19, 4.89, 27.31], [2.68, 6.79, 27.04], [2.63, 10.85, 27.3], [0.26, 4.32, 26.67], [0.07, 8.78, 26.96], [4.07, 4.67, 26.76], [0.89, 9.4, 27.68], [0.63, 3.25, 25.96], [0.57, 7.88, 26.12]], "relaxed_positions_A": [[0.75, 2.89, 7.28], [4.91, 4.56, 7.6], [2.29, 3.15, 7.77], [3.0, 4.67, 7.67], [3.0, 2.05, 8.86], [2.5, 0.39, 9.03], [5.01, 2.13, 8.96], [0.76, 0.28, 9.2], [3.27, 4.96, 10.45], [2.51, 3.07, 10.64], [5.02, 4.85, 10.61], [0.47, 3.17, 10.76], [0.48, 0.56, 12.0], [5.02, 2.23, 12.16], [2.51, 0.44, 12.18], [3.28, 2.32, 12.32], [0.77, 2.91, 13.56], [0.0, 4.79, 13.72], [2.51, 2.99, 13.72], [2.99, 4.67, 13.89], [2.99, 2.05, 15.12], [2.51, 0.38, 15.28], [0.0, 2.18, 15.29], [0.77, 0.29, 15.45], [3.28, 4.94, 16.68], [2.51, 3.05, 16.84], [5.02, 4.85, 16.84], [0.48, 3.18, 17.01], [0.48, 0.56, 18.24], [5.02, 2.23, 18.4], [2.51, 0.44, 18.41], [3.28, 2.32, 18.57], [0.77, 2.9, 19.81], [5.02, 4.78, 19.94], [2.51, 2.99, 19.96], [2.99, 4.66, 20.08], [2.99, 2.05, 21.36], [2.51, 0.38, 21.52], [0.01, 2.17, 21.54], [0.77, 0.27, 21.71], [3.31, 4.92, 22.81], [2.52, 3.1, 23.11], [5.04, 4.87, 23.04], [0.5, 3.22, 23.22], [0.5, 0.72, 24.48], [4.92, 2.33, 24.59], [2.42, 0.79, 24.4], [3.27, 2.43, 24.84], [0.75, 8.12, 7.28], [4.91, 9.79, 7.6], [2.29, 8.38, 7.77], [3.0, 9.9, 7.67], [3.0, 7.28, 8.86], [2.5, 5.61, 9.03], [5.01, 7.36, 8.96], [0.76, 5.51, 9.2], [3.27, 10.19, 10.45], [2.51, 8.3, 10.64], [5.02, 10.07, 10.61], [0.47, 8.4, 10.76], [0.48, 5.79, 12.0], [5.02, 7.46, 12.16], [2.51, 5.67, 12.18], [3.28, 7.55, 12.32], [0.77, 8.13, 13.56], [0.0, 10.02, 13.72], [2.51, 8.22, 13.72], [2.99, 9.89, 13.89], [2.99, 7.28, 15.12], [2.51, 5.61, 15.28], [0.0, 7.41, 15.29], [0.77, 5.52, 15.45], [3.28, 10.17, 16.68], [2.51, 8.28, 16.84], [5.02, 10.08, 16.84], [0.48, 8.41, 17.01], [0.48, 5.79, 18.24], [5.02, 7.46, 18.4], [2.51, 5.67, 18.41], [3.28, 7.55, 18.57], [0.77, 8.14, 19.8], [0.0, 10.03, 19.96], [2.51, 8.23, 19.97], [2.99, 9.91, 20.12], [2.99, 7.3, 21.36], [2.51, 5.62, 21.45], [5.02, 7.42, 21.53], [0.78, 5.54, 21.62], [3.27, 10.14, 22.9], [2.49, 8.28, 23.19], [5.0, 10.06, 23.11], [0.46, 8.4, 23.32], [0.5, 5.78, 24.41], [4.89, 7.34, 24.58], [2.42, 5.77, 24.3], [3.24, 7.41, 24.84], [0.75, 13.34, 7.28], [4.91, 15.02, 7.6], [2.29, 13.61, 7.77], [3.0, 15.13, 7.67], [3.0, 12.5, 8.86], [2.5, 10.84, 9.03], [5.01, 12.59, 8.96], [0.76, 10.74, 9.2], [3.27, 15.42, 10.45], [2.51, 13.53, 10.64], [5.02, 15.3, 10.61], [0.47, 13.63, 10.76], [0.48, 11.02, 12.0], [5.02, 12.69, 12.16], [2.51, 10.9, 12.18], [3.28, 12.78, 12.32], [0.77, 13.36, 13.56], [0.0, 15.25, 13.72], [2.51, 13.45, 13.72], [2.99, 15.12, 13.89], [2.99, 12.51, 15.12], [2.51, 10.84, 15.28], [0.0, 12.64, 15.29], [0.77, 10.75, 15.45], [3.28, 15.4, 16.68], [2.51, 13.51, 16.84], [5.02, 15.31, 16.84], [0.48, 13.64, 17.01], [0.48, 11.02, 18.24], [5.02, 12.69, 18.4], [2.51, 10.89, 18.41], [3.28, 12.78, 18.57], [0.77, 13.35, 19.82], [0.01, 15.25, 19.98], [2.51, 13.45, 19.98], [2.99, 15.12, 20.14], [2.98, 12.52, 21.4], [2.49, 10.84, 21.5], [0.01, 12.66, 21.58], [0.76, 10.74, 21.7], [3.29, 15.42, 22.95], [2.51, 13.59, 23.21], [0.01, 15.37, 23.18], [0.48, 13.68, 23.39], [0.46, 11.0, 24.48], [4.89, 12.6, 24.62], [2.38, 11.19, 24.3], [3.25, 12.77, 24.95], [2.03, 0.47, 43.09], [4.06, 12.23, 43.09], [0.54, 13.85, 42.38], [0.53, 2.09, 42.39], [3.13, 11.64, 42.46], [2.96, 15.56, 42.46], [1.88, 11.89, 42.64], [4.21, 0.12, 42.65], [3.45, 10.71, 41.61], [2.64, 14.63, 41.61], [4.96, 13.31, 40.19], [1.12, 1.55, 40.19], [3.04, 10.5, 39.36], [3.04, 14.42, 39.36], [0.54, 0.76, 39.36], [0.52, 12.52, 39.36], [4.27, 0.7, 39.32], [1.81, 12.46, 39.32], [1.24, 0.03, 38.57], [4.84, 11.8, 38.56], [2.35, 10.29, 37.15], [3.72, 14.22, 37.14], [0.53, 15.47, 36.29], [0.53, 11.54, 36.29], [3.07, 13.51, 36.29], [3.01, 1.74, 36.29], [1.78, 13.51, 36.28], [4.3, 1.74, 36.29], [3.72, 12.8, 35.44], [2.35, 1.04, 35.43], [4.86, 15.09, 34.07], [1.21, 11.18, 34.06], [3.04, 12.43, 33.22], [3.04, 0.66, 33.21], [0.56, 10.47, 33.22], [0.5, 14.39, 33.22], [4.28, 10.47, 33.21], [1.79, 14.39, 33.21], [1.21, 1.92, 32.36], [4.86, 13.69, 32.36], [2.35, 12.17, 31.0], [3.56, 0.45, 30.95], [0.41, 1.6, 30.15], [0.42, 13.35, 30.17], [2.9, 15.32, 30.2], [3.06, 11.34, 30.33], [1.61, 15.33, 30.24], [4.34, 11.33, 30.44], [3.51, 14.5, 29.42], [2.5, 10.5, 29.54], [4.69, 1.56, 27.95], [1.41, 12.73, 28.11], [2.78, 14.34, 27.0], [2.73, 2.74, 27.11], [0.42, 12.72, 27.29], [0.37, 0.58, 27.46], [4.27, 12.45, 27.68], [1.67, 0.69, 27.43], [0.74, 13.01, 26.07], [4.84, 15.2, 27.1], [2.03, 8.32, 43.09], [4.06, 4.38, 43.09], [0.54, 6.01, 42.38], [0.53, 9.93, 42.39], [3.13, 3.8, 42.46], [2.96, 7.72, 42.46], [1.88, 4.05, 42.64], [4.21, 7.97, 42.65], [3.45, 2.86, 41.61], [2.64, 6.78, 41.61], [4.96, 5.47, 40.19], [1.12, 9.39, 40.19], [3.04, 2.66, 39.36], [3.04, 6.58, 39.36], [0.54, 8.6, 39.36], [0.52, 4.68, 39.36], [4.27, 8.54, 39.32], [1.81, 4.62, 39.32], [1.24, 7.87, 38.57], [4.84, 3.96, 38.56], [2.35, 2.45, 37.15], [3.72, 6.38, 37.14], [0.53, 7.63, 36.29], [0.53, 3.7, 36.29], [3.07, 5.66, 36.29], [3.01, 9.58, 36.29], [1.78, 5.66, 36.28], [4.3, 9.58, 36.29], [3.72, 4.95, 35.44], [2.35, 8.88, 35.43], [4.86, 7.25, 34.07], [1.21, 3.34, 34.06], [3.04, 4.59, 33.22], [3.04, 8.51, 33.21], [0.56, 2.62, 33.22], [0.5, 6.55, 33.22], [4.28, 2.62, 33.21], [1.79, 6.55, 33.21], [1.21, 9.76, 32.36], [4.86, 5.84, 32.36], [2.44, 4.61, 31.0], [3.6, 8.17, 30.93], [0.54, 9.37, 30.13], [0.52, 5.42, 30.03], [3.12, 7.47, 29.98], [2.92, 3.73, 30.18], [1.84, 7.38, 29.77], [4.19, 3.57, 30.11], [3.91, 6.86, 29.16], [2.11, 3.07, 29.44], [3.9, 8.94, 27.13], [1.24, 4.89, 27.34], [2.69, 6.83, 27.05], [2.69, 10.86, 27.29], [0.28, 4.33, 26.69], [0.12, 8.77, 26.98], [4.1, 4.67, 26.84], [0.98, 9.37, 27.7], [0.63, 3.26, 25.97], [0.59, 7.87, 26.14]], "largest_force_eV_per_A": 0.205}, "notes_on_the_results": {"warnings": ["The joined cell has rearranged, moving an atom of O in CaCO₃ by 1.6 Å, and another search could end elsewhere."]}, "run_times": ["structure search with the learned potential PET-MAD and D3 (264 atoms): 1,066 s on 16 vCPUs (Intel Xeon).", "r²SCAN+rVV10 potentials and edges of a bulk crystal in our DFT code, 2 runs (10 to 16 atoms): 5 to 12 s each on 16 vCPUs (AMD EPYC, Intel Xeon).", "HSE06 band edges of a bulk crystal in our DFT code, 2 runs (10 to 16 atoms): 6 to 12 s each on 16 vCPUs (AMD EPYC, Intel Xeon).", "r²SCAN+rVV10 relaxation of a slab in our DFT code, 5 runs (120 to 264 atoms): 101 to 1,949 s each on 16 vCPUs (AMD EPYC, Intel Xeon).", "r²SCAN+rVV10 single point of a slab in our DFT code, 5 runs (120 to 264 atoms): 51 to 217 s each on 16 vCPUs (AMD EPYC)."]}